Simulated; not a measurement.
{"subject": "Diffusion of In in place of Al, with one Al vacancy, along the Σ5 (310)[001] symmetric tilt boundary of Al3Sc (L12)", "series": ["Vacancies, alone or with a guest, diffusing along the Σ5 (310)[001] symmetric tilt boundary of Al3Sc (L12), in which the moving element changes", "Diffusion of In in place of Al, with one Al vacancy, along grain boundaries of Al3Sc (L12), in which the boundary changes"], "method": "Plane-wave PAW r²SCAN, at a cutoff of 360 eV, with no spin–orbit coupling, zero-point energy, tunnelling or entropy. The periodic cell has 176 sites and one defect, 8.2 Å from its images. Its size is fixed, as are the atoms at its second boundary, 14.6 Å away. The perfect crystal's cell has 108 sites, and meshes that are about as dense. A learned potential proposed the defect's forms and the hops between them, some of several atoms at once, within about 4.5 Å of the boundary. An optimiser of ours then relaxed on r²SCAN's forces the forms that might be lowest, and the forms and saddles of the lowest routes, aiming at 0.03 eV/Å, on 4 k-points and with a Gaussian smearing of 0.25 eV. Those runs had no spin. It passed by those of the host's hops that the potential, corrected by the case's DFT results, put about 0.3 eV or more under their route's top. Hops in which atoms pass from site to site in a ring round the cell, or that take an antisite about half its width from the rest of the defect, were left out. Each relaxed hop was traced from end to end, in steps that move no atom by more than about 1 Å, so a short one may have no points but its ends and its top. No frequencies were calculated. Each energy is a single point on 19 k-points, with a search for lower electronic states, extrapolated from a smearing of 0.15 eV. There the program solves a few k-points and interpolates to the rest, and the search's trials take a coarser mesh. The other methods are such single points on r²SCAN's deciding structures, on 19 k-points, scaled to their own volume of Al3Sc: PBEsol (300 eV, lengths × 0.9961) and RPBE (300 eV, lengths × 1.0128). Lengths, charges and moments are r²SCAN's. A route is a chain of hops that carries In on without end, at least partly along the named direction, and its migration barrier is its highest point over that defect's lowest form. A guest and its vacancy or extra atom travel together, within about half the cell's width, so routes on which they part are left out. Of the host's atoms only Al was sent from site to site, so forms and routes with antisites weren't sought, though any that turned up count. They could raise or lower the barrier. Each migration barrier counts from the lowest state in its own cell, so where the boundary binds the mover it can have a higher one than the crystal and still carry more.", "known_errors": "In random cases without a gap, a second search, twice as hard and on another potential, changed the easiest direction's value by 0.03 eV on average (2% of the mean value), and by over 0.1 eV in 4 of 32, and the other direction's by 0.02 eV on average (1% of the mean value), and by over 0.1 eV in 3 of 32. In tests, mostly of metals' grain boundaries, a new search in a cell of about twice the area changed the easiest direction's value by 0.15 eV on average (8% of the mean value), and by over 0.1 eV in 7 of 12, and the other direction's by 0.13 eV on average (6% of the mean value), and by over 0.1 eV in 3 of 11. One ordered boundary or interface at 0 K isn't a real one, which is more disordered and has many routes. ", "lab_check": "Too few measurements could be compared to pass or fail our migration barriers in conducting compounds. The mean error of r²SCAN was 1.56 eV for 3 loosely measured activation energies of guests in films of TiN (205% of their size, with all of ours too high). Such measurements disagree widely, and a film may have open gaps between its grains.", "clean_boundary": {"method": "r²SCAN", "crystal": "L12", "sigma": 5, "disorientation_deg": 36.87, "energy_J_m2": 0.948, "excess_volume_A": 0.36, "work_of_separation_J_m2": 2.34, "roomiest_hole_radius_A": 2.33, "roomiest_hole_radius_in_the_bulk_A": 2.04, "repeat_in_coincidence_cells": 1, "found_by": "A search of 14,203 trials on interatomic potentials, ranked by the learned PET-MAD, varied the grains' slide, the boundary's number of atoms and its repeat, at the crystal's composition. r²SCAN relaxed the lowest candidates, and this is the lowest of those that ended soundly, or the simplest that ties with it."}, "in_the_perfect_crystal": [{"defect": "In in place of Al, with one Al vacancy", "searched": {"PET-MAD": {"starts": 30, "forms": 9, "paths": 23}, "r²SCAN": {"forms": 3, "paths": 3, "further_tops_looked_at": 4}}, "forms": [{"form": "A", "In": {"neighbours_A": {"Al": [2.87, 2.87, 2.94, 2.94, 3.0, 3.01, 3.03], "Sc": [2.9, 2.9, 2.97, 2.97]}, "next_atom_beyond_those_A": 3.95, "Voronoi_volume_A3": 19.7, "from_the_nearest_Al_site_A": 0.13, "Bader_charge_e": -0.95}, "emptiest_Al_site_before_it_was_emptied": {"neighbours_A": {"Sc": [2.89, 2.89, 2.89, 2.89], "Al": [2.89, 2.89, 2.89, 2.89, 2.89, 2.89, 2.89, 2.89]}, "next_atom_beyond_those_A": 4.09, "Voronoi_volume_A3": 17.1}, "nearest_atom_to_that_site_now_A": 2.76, "In_to_that_A": 2.76, "over_the_lowest_form_eV": {"r²SCAN": 0.0}}, {"form": "B", "In": {"neighbours_A": {"Al": [2.92, 2.92, 2.93, 2.93, 2.95, 2.95, 2.95, 2.95], "Sc": [2.92, 2.93, 2.93, 2.93]}, "next_atom_beyond_those_A": 4.02, "Voronoi_volume_A3": 17.9, "from_the_nearest_Al_site_A": 0.03, "Bader_charge_e": -1.0}, "emptiest_Al_site_before_it_was_emptied": {"neighbours_A": {"Sc": [2.89, 2.89, 2.89, 2.89], "Al": [2.89, 2.89, 2.89, 2.89, 2.89, 2.89, 2.89, 2.89]}, "next_atom_beyond_those_A": 4.09, "Voronoi_volume_A3": 17.1}, "nearest_atom_to_that_site_now_A": 2.86, "In_to_that_A": 4.12, "over_the_lowest_form_eV": {"r²SCAN": 0.2}}], "main_hops": [{"hop": 1, "between_forms": ["A", "A"], "atoms_that_move_A": [["In", 2.64]], "In_at_the_top": {"neighbours_A": {"Al": [2.63, 2.63, 3.05, 3.05], "Sc": [2.8, 2.8]}, "next_atom_beyond_those_A": 3.41, "Voronoi_volume_A3": 22.5, "Bader_charge_e": -0.89}, "top_over_its_two_ends_eV": {"r²SCAN": [0.88, 0.88]}, "top_over_the_lowest_form_eV": {"r²SCAN": 0.88}}, {"hop": 2, "between_forms": ["A", "one that isn't listed"], "atoms_that_move_A": [["Al", 2.81]], "Al_at_the_top": {"neighbours_A": {"Al": [2.54, 2.54, 2.92, 2.95], "Sc": [2.8, 2.8]}, "next_atom_beyond_those_A": 3.39, "Voronoi_volume_A3": 21.7, "Bader_charge_e": -0.72}, "top_over_the_lowest_form_eV": {"r²SCAN": 1.08}}, {"hop": 3, "between_forms": ["A", "B"], "atoms_that_move_A": [["Al", 2.84]], "Al_at_the_top": {"neighbours_A": {"Al": [2.57, 2.57, 3.07], "Sc": [2.75, 2.75], "In": [2.95]}, "next_atom_beyond_those_A": 3.34, "Voronoi_volume_A3": 21.8, "Bader_charge_e": -0.64}, "top_over_its_two_ends_eV": {"r²SCAN": [1.14, 0.95]}, "top_over_the_lowest_form_eV": {"r²SCAN": 1.14}}], "lowest_route_in_any_direction": {"hops_in_a_repeat": 6, "repeat_A": 4.09, "highest_hop": 3, "migration_barrier_eV": {"r²SCAN": 1.14, "PBEsol": 1.05, "RPBE": 0.99}}}], "at_the_boundary": [{"defect": "In in place of Al, with one Al vacancy", "searched": {"PET-MAD": {"starts": 292, "forms": 262, "paths": 376}, "r²SCAN": {"forms": 46, "paths": 32, "further_tops_looked_at": 13}}, "forms": [{"form": "A", "In": {"height_A": 1.51, "neighbours_A": {"Al": [2.73, 2.88, 2.88, 2.91, 3.02], "Sc": [2.96, 2.96, 3.04, 3.04]}, "next_atom_beyond_those_A": 3.92, "Voronoi_volume_A3": 21.8, "from_the_nearest_Al_site_A": 0.28}, "emptiest_Al_site_before_it_was_emptied": {"height_A": 0.86, "neighbours_A": {"Al": [2.65, 2.7, 2.72, 2.72, 2.72, 2.76, 2.82, 2.82], "Sc": [3.01, 3.01]}, "next_atom_beyond_those_A": 3.91, "Voronoi_volume_A3": 16.8}, "nearest_atom_to_that_site_now_A": 2.38, "In_to_that_A": 2.38, "over_the_lowest_form_eV": {"r²SCAN": 0.0}}, {"form": "B", "In": {"height_A": 0.81, "neighbours_A": {"Al": [2.69, 2.77, 2.79, 2.79, 2.81, 2.83, 2.91, 2.91], "Sc": [3.03, 3.03]}, "next_atom_beyond_those_A": 3.93, "Voronoi_volume_A3": 18.1, "from_the_nearest_Al_site_A": 0.07}, "emptiest_Al_site_before_it_was_emptied": {"height_A": 0.86, "neighbours_A": {"Al": [2.65, 2.7, 2.72, 2.72, 2.72, 2.76, 2.82, 2.82], "Sc": [3.01, 3.01]}, "next_atom_beyond_those_A": 3.91, "Voronoi_volume_A3": 16.8}, "nearest_atom_to_that_site_now_A": 2.59, "In_to_that_A": 4.09, "over_the_lowest_form_eV": {"r²SCAN": 0.64}}, {"form": "C", "In": {"height_A": 0.44, "neighbours_A": {"Al": [2.77, 2.8, 2.83, 2.86, 2.89, 2.93], "Sc": [2.86, 2.91, 3.05]}, "next_atom_beyond_those_A": 3.87, "Voronoi_volume_A3": 20.6, "from_the_nearest_Al_site_A": 0.21}, "emptiest_Al_site_before_it_was_emptied": {"height_A": 1.24, "neighbours_A": {"Al": [2.75, 2.75, 2.82, 2.82, 2.92, 2.93, 2.94, 2.94, 3.5], "Sc": [2.9, 2.9, 3.22]}, "next_atom_beyond_those_A": 4.06, "Voronoi_volume_A3": 18.1}, "nearest_atom_to_that_site_now_A": 2.56, "In_to_that_A": 2.56, "over_the_lowest_form_eV": {"r²SCAN": 0.79}}, {"form": "D", "In": {"height_A": 0.97, "neighbours_A": {"Al": [2.77, 2.8, 2.93, 3.06, 3.07, 3.18, 3.2, 3.25], "Sc": [2.93, 3.08, 3.11]}, "next_atom_beyond_those_A": 3.89, "Voronoi_volume_A3": 21.4, "from_the_nearest_Al_site_A": 0.31}, "emptiest_Al_site_before_it_was_emptied": {"height_A": 0.55, "neighbours_A": {"Al": [2.72, 2.74, 2.74, 2.74, 2.75, 2.75, 2.76], "Sc": [2.89, 2.9, 2.9]}, "next_atom_beyond_those_A": 3.92, "Voronoi_volume_A3": 16.5}, "nearest_atom_to_that_site_now_A": 2.47, "In_to_that_A": 2.47, "over_the_lowest_form_eV": {"r²SCAN": 0.89}}, {"form": "E", "In": {"height_A": 0.86, "neighbours_A": {"Al": [2.72, 2.72, 2.72, 2.75, 2.92, 2.94, 2.98], "Sc": [3.04, 3.28]}, "next_atom_beyond_those_A": 3.75, "Voronoi_volume_A3": 20.7, "from_the_nearest_Al_site_A": 0.3}, "emptiest_Al_site_before_it_was_emptied": {"height_A": 1.24, "neighbours_A": {"Al": [2.75, 2.75, 2.82, 2.82, 2.92, 2.93, 2.94, 2.94, 3.5], "Sc": [2.9, 2.9, 3.22]}, "next_atom_beyond_those_A": 4.06, "Voronoi_volume_A3": 18.1}, "nearest_atom_to_that_site_now_A": 2.52, "In_to_that_A": 2.52, "over_the_lowest_form_eV": {"r²SCAN": 0.91}}, {"form": "F", "In": {"height_A": 1.21, "neighbours_A": {"Al": [2.66, 2.71, 2.94, 2.95, 2.98, 2.98, 3.04], "Sc": [2.96, 3.0, 3.18, 3.42]}, "next_atom_beyond_those_A": 3.89, "Voronoi_volume_A3": 19.8, "from_the_nearest_Al_site_A": 0.05}, "emptiest_Al_site_before_it_was_emptied": {"height_A": 1.86, "neighbours_A": {"Al": [2.65, 2.72, 2.79, 2.79, 2.91, 2.91, 2.94, 2.94], "Sc": [2.93, 2.97, 3.15, 3.15]}, "next_atom_beyond_those_A": 4.04, "Voronoi_volume_A3": 17.2}, "nearest_atom_to_that_site_now_A": 2.23, "In_to_that_A": 2.86, "over_the_lowest_form_eV": {"r²SCAN": 1.17}}, {"form": "G", "In": {"height_A": 1.84, "neighbours_A": {"Al": [2.67, 2.79, 2.84, 2.91, 2.94, 3.03, 3.06], "Sc": [2.97, 3.0, 3.13, 3.21]}, "next_atom_beyond_those_A": 4.01, "Voronoi_volume_A3": 19.4, "from_the_nearest_Al_site_A": 0.09}, "emptiest_Al_site_before_it_was_emptied": {"height_A": 1.2, "neighbours_A": {"Al": [2.65, 2.65, 2.91, 2.91, 2.91, 2.92, 2.92, 2.93], "Sc": [2.95, 2.95, 3.15, 3.42]}, "next_atom_beyond_those_A": 3.97, "Voronoi_volume_A3": 17.8}, "nearest_atom_to_that_site_now_A": 2.32, "In_to_that_A": 2.84, "over_the_lowest_form_eV": {"r²SCAN": 1.18}}, {"form": "H", "In": {"height_A": 1.82, "neighbours_A": {"Al": [2.59, 2.8, 2.8, 2.82, 2.82, 3.12], "Sc": [2.91, 2.92, 2.98, 2.99]}, "next_atom_beyond_those_A": 3.88, "Voronoi_volume_A3": 18.2, "from_the_nearest_Al_site_A": 0.07}, "emptiest_Al_site_before_it_was_emptied": {"height_A": 0.55, "neighbours_A": {"Al": [2.72, 2.74, 2.74, 2.74, 2.75, 2.75, 2.76], "Sc": [2.89, 2.9, 2.9]}, "next_atom_beyond_those_A": 3.92, "Voronoi_volume_A3": 16.5}, "nearest_atom_to_that_site_now_A": 2.59, "In_to_that_A": 5.76, "over_the_lowest_form_eV": {"r²SCAN": 1.32}}, {"form": "I", "In": {"height_A": 1.82, "neighbours_A": {"Al": [2.6, 2.79, 2.81, 2.83, 2.84, 3.12], "Sc": [2.91, 2.92, 2.98, 3.0]}, "next_atom_beyond_those_A": 3.87, "Voronoi_volume_A3": 18.3, "from_the_nearest_Al_site_A": 0.06}, "emptiest_Al_site_before_it_was_emptied": {"height_A": 2.25, "neighbours_A": {"Al": [2.74, 2.74, 2.77, 2.77, 2.91, 2.91, 2.93, 2.93], "Sc": [2.89, 2.97, 3.06]}, "next_atom_beyond_those_A": 3.5, "Voronoi_volume_A3": 17.7}, "nearest_atom_to_that_site_now_A": 2.67, "In_to_that_A": 4.97, "over_the_lowest_form_eV": {"r²SCAN": 1.69}}], "main_hops": [{"hop": 1, "between_forms": ["D", "C"], "atoms_that_move_A": [["In", 2.27]], "In_at_the_top": {"height_A": 0.2, "neighbours_A": {"Al": [2.69, 2.77, 3.08, 3.08, 3.28, 3.33], "Sc": [2.84, 2.86]}, "next_atom_beyond_those_A": 3.6, "Voronoi_volume_A3": 23.1}, "top_over_its_two_ends_eV": {"r²SCAN": [0.26, 0.36]}, "top_over_the_lowest_form_eV": {"r²SCAN": 1.15}}, {"hop": 2, "between_forms": ["one that isn't listed", "one that isn't listed"], "atoms_that_move_A": [["Al", 2.87]], "Al_at_the_top": {"height_A": 0.76, "neighbours_A": {"Al": [2.49, 2.69, 2.7], "In": [2.68]}, "next_atom_beyond_those_A": 3.02, "Voronoi_volume_A3": 21.5}, "top_over_the_lowest_form_eV": {"r²SCAN": 1.33}}, {"hop": 3, "between_forms": ["C", "one that isn't listed"], "atoms_that_move_A": [["Al", 2.87]], "Al_at_the_top": {"height_A": 0.8, "neighbours_A": {"Al": [2.57, 2.7, 2.78, 2.97], "In": [2.61], "Sc": [2.94]}, "next_atom_beyond_those_A": 3.37, "Voronoi_volume_A3": 21.5}, "top_over_the_lowest_form_eV": {"r²SCAN": 1.33}}, {"hop": 4, "between_forms": ["B", "E"], "atoms_that_move_A": [["Al", 2.76]], "Al_at_the_top": {"height_A": 0.81, "neighbours_A": {"Al": [2.52, 2.66, 2.68, 2.8, 3.17], "In": [3.01], "Sc": [3.1, 3.23]}, "next_atom_beyond_those_A": 3.38, "Voronoi_volume_A3": 21.4}, "top_over_its_two_ends_eV": {"r²SCAN": [0.72, 0.45]}, "top_over_the_lowest_form_eV": {"r²SCAN": 1.36}}, {"hop": 5, "between_forms": ["B", "one that isn't listed"], "atoms_that_move_A": [["Al", 2.36]], "Al_at_the_top": {"height_A": 1.63, "neighbours_A": {"Al": [2.54, 2.6, 2.71, 3.09], "In": [2.87], "Sc": [2.9, 3.13]}, "next_atom_beyond_those_A": 3.44, "Voronoi_volume_A3": 21.2}, "top_over_the_lowest_form_eV": {"r²SCAN": 1.38}}, {"hop": 6, "between_forms": ["G", "F"], "atoms_that_move_A": [["In", 2.79]], "In_at_the_top": {"height_A": 1.71, "neighbours_A": {"Al": [2.62, 2.63, 2.82, 2.94], "Sc": [2.86, 2.89]}, "next_atom_beyond_those_A": 3.34, "Voronoi_volume_A3": 21.7}, "top_over_its_two_ends_eV": {"r²SCAN": [0.64, 0.64]}, "top_over_the_lowest_form_eV": {"r²SCAN": 1.81}}, {"hop": 7, "between_forms": ["one that isn't listed", "one that isn't listed"], "atoms_that_move_A": [["Al", 2.49]], "Al_at_the_top": {"height_A": 1.61, "neighbours_A": {"Al": [2.57, 2.57, 2.96, 2.99, 3.21], "Sc": [2.81, 2.81]}, "next_atom_beyond_those_A": 3.57, "Voronoi_volume_A3": 21.4}, "top_over_the_lowest_form_eV": {"r²SCAN": 2.14}}, {"hop": 8, "between_forms": ["H", "one that isn't listed"], "atoms_that_move_A": [["Al", 2.49]], "Al_at_the_top": {"height_A": 1.59, "neighbours_A": {"Al": [2.56, 2.56, 2.96, 2.97, 3.18], "Sc": [2.79, 2.79]}, "next_atom_beyond_those_A": 3.55, "Voronoi_volume_A3": 21.0}, "top_over_the_lowest_form_eV": {"r²SCAN": 2.15}}, {"hop": 9, "between_forms": ["one that isn't listed", "I"], "atoms_that_move_A": [["Al", 2.63]], "Al_at_the_top": {"height_A": 1.11, "neighbours_A": {"Al": [2.56, 2.63, 2.7, 2.85, 3.06, 3.13], "Sc": [2.81]}, "next_atom_beyond_those_A": 3.36, "Voronoi_volume_A3": 21.4}, "top_over_the_lowest_form_eV": {"r²SCAN": 2.19}}, {"hop": 10, "between_forms": ["I", "H"], "atoms_that_move_A": [["Al", 2.61]], "Al_at_the_top": {"height_A": 1.15, "neighbours_A": {"Al": [2.55, 2.64, 2.72, 2.86, 3.09, 3.1, 3.3], "Sc": [2.79]}, "next_atom_beyond_those_A": 3.68, "Voronoi_volume_A3": 21.3}, "top_over_its_two_ends_eV": {"r²SCAN": [0.51, 0.89]}, "top_over_the_lowest_form_eV": {"r²SCAN": 2.21}}], "lowest_route_along_[001]": {"hops_in_a_repeat": 16, "repeat_A": {"[001]": 4.09, "[1-30]": 0.0}, "highest_hop": 5, "migration_barrier_eV": {"r²SCAN": 1.38, "PBEsol": 1.25, "RPBE": 1.18}}, "lowest_route_along_[1-30]": {"hops_in_a_repeat": 39, "repeat_A": {"[001]": 0.0, "[1-30]": 12.92}, "highest_hop": 10, "migration_barrier_eV": {"r²SCAN": 2.21, "PBEsol": 2.02, "RPBE": 1.95}}}], "result": {"in the perfect crystal": {"migration_barrier_eV": {"r²SCAN": 1.14, "PBEsol": 1.05, "RPBE": 0.99}}, "along [001]": {"migration_barrier_eV": {"r²SCAN": 1.38, "PBEsol": 1.25, "RPBE": 1.18}}, "along [1-30]": {"migration_barrier_eV": {"r²SCAN": 2.21, "PBEsol": 2.02, "RPBE": 1.95}}, "segregation_energy_eV_negative_if_bound": {"r²SCAN": -1.33, "PBEsol": -1.32, "RPBE": -1.15}, "easiest_top_over_the_lowest_state_in_the_perfect_crystal_eV": {"r²SCAN": 0.05, "PBEsol": -0.07, "RPBE": 0.03}, "easiest_direction_less_the_perfect_crystal_eV": {"r²SCAN": 0.23, "PBEsol": 0.2, "RPBE": 0.2}, "agreement": "The methods agree on the sign. In r²SCAN, PBEsol and RPBE the migration barrier is higher along the boundary. They span 0.03 eV, or 13% of the largest.", "with_the_segregation_energy_counted": {"about": "That difference plus the segregation energy is the change in the activation energy of the flux that this defect carries, while it's dilute and in equilibrium with the perfect crystal. A strongly bound one soon fills its sites, and then gains less. Another defect may carry more.", "easiest_direction_less_the_perfect_crystal_eV": {"r²SCAN": -1.1, "PBEsol": -1.12, "RPBE": -0.96}, "agreement": "The methods agree on the sign. In r²SCAN, PBEsol and RPBE that flux has a lower activation energy along the boundary. They span 0.16 eV, or 14% of the largest."}, "log10_rates": {"about": "The common logarithm of (kT/h) exp(−E/kT), per second, with that migration barrier as E. The prefactor is assumed, and entropies and correlation are left out, so it may be off by a few powers of ten. It's for a defect that is already there.", "at_100_C": {"easiest direction": {"r²SCAN": -5.7, "PBEsol": -4.0, "RPBE": -3.0, "spread": 2.7}, "perfect crystal": {"r²SCAN": -2.5, "PBEsol": -1.3, "RPBE": -0.5, "spread": 2.0}}, "at_400_C": {"easiest direction": {"r²SCAN": 2.8, "PBEsol": 3.8, "RPBE": 4.3, "spread": 1.5}, "perfect crystal": {"r²SCAN": 4.6, "PBEsol": 5.3, "RPBE": 5.7, "spread": 1.1}}}}, "structures": {"of": "In in place of Al, with one Al vacancy, at the boundary, relaxed in r²SCAN", "cell_A": [[8.1732, 0.0, 0.0], [4.0866, 12.923, 0.0], [0.0, 0.0, 29.1493]], "boundary_at_z_A": 14.57, "symbols": "Sc Sc Sc Sc Sc Sc Al Al Al Al Al Al Al Al Al Al Al Al Al Al Al Al Al Al Sc Sc Sc Sc Sc Sc Sc Sc Sc Sc Sc Sc Sc Sc Sc Sc Sc Sc Sc Sc Sc Sc Sc Sc Sc Sc Sc Sc Sc Sc Sc Sc Sc Sc Sc Sc Sc Sc Al Al Al Al Al Al Al Al Al Al Al Al Al Al Al Al Al Al Al Al Al Al Al Al Al Al Al Al Al Al Al Al Al Al Al Al Al Al Al Al Al Al Al Al Al Al Al Al Al Al Al Al Al Al Al Al Al Al Al Al Al Al Al Al Al Al Al Al Al Al Al Al Al Al Al Al Al Al Al Al Al Al Al Al Al Al Al Al Al Al Al Al Al Al Al Al Al Al Al Al Al Al Al Al Al Al Al Al Al Al Al Al In", "lowest_form_A": [[3.06, 11.27, 1.95], [1.02, 10.69, 28.38], [1.02, 3.98, 28.72], [7.15, 11.27, 1.95], [5.11, 10.69, 28.38], [5.11, 3.98, 28.72], [3.06, 8.68, 0.65], [3.06, 2.18, 0.86], [1.02, 6.67, 1.2], [1.02, 0.28, 1.24], [3.06, 4.71, 1.86], [3.06, 8.88, 27.26], [3.06, 2.26, 27.37], [3.06, 12.73, 28.6], [3.06, 6.12, 28.77], [7.15, 8.68, 0.65], [7.15, 2.18, 0.86], [5.11, 6.67, 1.2], [5.11, 0.28, 1.24], [7.15, 4.71, 1.86], [7.15, 8.88, 27.26], [7.15, 2.26, 27.37], [7.15, 12.73, 28.6], [7.15, 6.12, 28.77], [3.06, 7.35, 3.22], [3.06, 3.51, 4.54], [3.06, 12.54, 5.8], [3.06, 8.65, 7.11], [3.06, 4.77, 8.43], [3.06, 0.88, 9.69], [3.07, 9.94, 10.92], [3.05, 6.01, 12.38], [3.06, 2.22, 13.82], [3.16, 8.88, 14.16], [1.02, 1.68, 16.53], [1.02, 5.59, 17.79], [1.02, 9.43, 19.08], [1.02, 0.4, 20.37], [1.02, 4.28, 21.68], [1.02, 8.15, 22.99], [1.02, 12.04, 24.24], [1.02, 2.97, 25.48], [1.02, 6.9, 26.94], [7.15, 7.35, 3.22], [7.15, 3.51, 4.54], [7.15, 12.54, 5.8], [7.15, 8.65, 7.11], [7.15, 4.77, 8.43], [7.15, 0.88, 9.69], [7.14, 9.94, 10.92], [7.16, 6.01, 12.38], [7.15, 2.22, 13.82], [7.05, 8.88, 14.16], [5.11, 1.67, 16.54], [5.11, 5.58, 17.79], [5.11, 9.43, 19.1], [5.11, 0.39, 20.34], [5.11, 4.28, 21.68], [5.11, 8.15, 22.99], [5.11, 12.04, 24.24], [5.11, 2.97, 25.48], [5.11, 6.9, 26.94], [1.02, 9.31, 2.43], [1.02, 2.92, 2.5], [3.06, 0.92, 3.26], [1.02, 11.9, 3.86], [1.02, 5.43, 3.86], [3.06, 9.94, 4.49], [1.02, 8.01, 5.15], [1.02, 1.56, 5.16], [3.06, 6.08, 5.82], [1.02, 10.59, 6.44], [1.02, 4.14, 6.48], [3.06, 2.19, 7.12], [1.02, 0.26, 7.74], [1.02, 6.71, 7.75], [3.06, 11.23, 8.38], [1.02, 9.28, 9.06], [1.02, 2.83, 9.08], [3.06, 7.34, 9.75], [1.02, 11.88, 10.33], [1.02, 5.44, 10.37], [3.07, 3.42, 11.03], [1.02, 1.51, 11.66], [1.02, 8.01, 11.74], [3.07, 12.49, 12.34], [1.02, 4.02, 12.69], [1.02, 0.19, 14.06], [1.02, 6.85, 14.2], [1.02, 4.26, 15.22], [1.02, 8.32, 16.38], [3.05, 6.25, 15.79], [3.06, 12.63, 15.85], [3.06, 3.62, 17.01], [3.03, 10.05, 17.04], [1.02, 11.96, 17.7], [3.06, 1.03, 18.43], [3.06, 7.53, 18.39], [1.02, 2.99, 19.06], [3.06, 4.93, 19.72], [3.06, 11.37, 19.71], [1.02, 6.86, 20.38], [3.07, 2.34, 21.01], [3.07, 8.79, 21.03], [1.02, 10.73, 21.67], [3.06, 12.66, 22.3], [3.07, 6.22, 22.31], [1.02, 1.69, 22.94], [3.06, 3.64, 23.61], [3.07, 10.09, 23.63], [1.02, 5.57, 24.31], [3.07, 1.03, 24.87], [3.07, 7.46, 24.94], [1.02, 9.49, 25.59], [3.06, 11.4, 26.22], [3.06, 4.86, 26.34], [1.02, 0.45, 26.89], [5.11, 9.31, 2.43], [5.11, 2.92, 2.51], [7.15, 0.92, 3.26], [5.11, 11.9, 3.86], [5.11, 5.43, 3.86], [7.15, 9.94, 4.49], [5.11, 8.01, 5.15], [5.11, 1.56, 5.16], [7.15, 6.08, 5.82], [5.11, 10.59, 6.44], [5.11, 4.14, 6.48], [7.15, 2.19, 7.12], [5.11, 0.26, 7.75], [5.11, 6.71, 7.75], [7.15, 11.23, 8.38], [5.11, 9.28, 9.05], [5.11, 2.83, 9.08], [7.15, 7.34, 9.75], [5.11, 11.88, 10.31], [5.11, 5.45, 10.37], [7.15, 3.42, 11.03], [5.11, 1.5, 11.69], [5.11, 8.04, 11.77], [7.14, 12.49, 12.34], [5.11, 4.03, 12.71], [5.11, 10.67, 12.8], [5.11, 0.19, 14.12], [5.11, 6.73, 14.22], [5.11, 4.22, 15.25], [5.11, 10.74, 15.45], [7.16, 6.25, 15.79], [7.16, 12.63, 15.85], [5.11, 8.22, 16.45], [7.16, 3.62, 17.01], [7.18, 10.05, 17.04], [5.11, 12.02, 17.84], [7.15, 1.03, 18.43], [7.15, 7.53, 18.39], [5.11, 2.99, 19.07], [7.15, 4.93, 19.72], [7.16, 11.37, 19.71], [5.11, 6.86, 20.38], [7.15, 2.34, 21.01], [7.15, 8.79, 21.03], [5.11, 10.73, 21.68], [7.15, 12.66, 22.3], [7.15, 6.22, 22.31], [5.11, 1.68, 22.94], [7.15, 3.64, 23.62], [7.15, 10.09, 23.63], [5.11, 5.57, 24.31], [7.15, 1.03, 24.88], [7.15, 7.46, 24.94], [5.11, 9.49, 25.59], [7.15, 11.4, 26.22], [7.15, 4.86, 26.34], [5.11, 0.45, 26.89], [1.02, 10.6, 13.06]], "top_of_the_easiest_route_A": [[3.06, 11.27, 1.95], [1.02, 10.69, 28.38], [1.02, 3.98, 28.72], [7.15, 11.27, 1.95], [5.11, 10.69, 28.38], [5.11, 3.98, 28.72], [3.06, 8.68, 0.65], [3.06, 2.18, 0.86], [1.02, 6.67, 1.2], [1.02, 0.28, 1.24], [3.06, 4.71, 1.86], [3.06, 8.88, 27.26], [3.06, 2.26, 27.37], [3.06, 12.73, 28.6], [3.06, 6.12, 28.77], [7.15, 8.68, 0.65], [7.15, 2.18, 0.86], [5.11, 6.67, 1.2], [5.11, 0.28, 1.24], [7.15, 4.71, 1.86], [7.15, 8.88, 27.26], [7.15, 2.26, 27.37], [7.15, 12.73, 28.6], [7.15, 6.12, 28.77], [3.06, 7.35, 3.22], [3.07, 3.5, 4.54], [3.07, 12.52, 5.8], [3.06, 8.63, 7.11], [3.07, 4.75, 8.43], [3.06, 0.84, 9.71], [3.07, 9.92, 10.92], [3.07, 5.96, 12.35], [3.06, 2.19, 13.81], [3.08, 8.74, 14.01], [1.05, 1.74, 16.54], [1.02, 5.57, 17.8], [1.02, 9.46, 19.04], [1.03, 0.42, 20.37], [1.02, 4.31, 21.69], [1.03, 8.17, 22.98], [1.02, 12.05, 24.24], [1.02, 2.98, 25.49], [1.02, 6.91, 26.94], [7.15, 7.35, 3.22], [7.15, 3.5, 4.54], [7.15, 12.52, 5.8], [7.15, 8.63, 7.11], [7.15, 4.75, 8.43], [7.16, 0.85, 9.7], [7.14, 9.92, 10.94], [7.16, 5.97, 12.34], [7.17, 2.19, 13.81], [7.15, 8.88, 14.12], [5.1, 1.73, 16.55], [5.12, 5.57, 17.79], [5.09, 9.46, 19.03], [5.1, 0.43, 20.39], [5.11, 4.31, 21.69], [5.1, 8.17, 22.97], [5.11, 12.05, 24.24], [5.11, 2.98, 25.49], [5.11, 6.91, 26.94], [1.02, 9.31, 2.43], [1.02, 2.91, 2.51], [3.07, 0.91, 3.26], [1.02, 11.9, 3.86], [1.02, 5.42, 3.85], [3.06, 9.94, 4.49], [1.02, 8.0, 5.15], [1.02, 1.54, 5.17], [3.07, 6.06, 5.82], [1.02, 10.58, 6.44], [1.02, 4.12, 6.48], [3.07, 2.17, 7.12], [1.02, 0.23, 7.75], [1.02, 6.69, 7.74], [3.07, 11.21, 8.38], [1.02, 9.26, 9.06], [1.02, 2.8, 9.08], [3.07, 7.32, 9.74], [1.02, 11.86, 10.32], [1.02, 5.42, 10.36], [3.07, 3.39, 11.02], [1.03, 1.45, 11.7], [1.02, 8.01, 11.75], [3.07, 12.43, 12.36], [1.02, 3.99, 12.69], [1.03, 10.63, 12.79], [1.02, 0.1, 14.13], [1.01, 6.75, 14.16], [1.03, 4.24, 15.22], [3.08, 6.22, 15.75], [3.08, 12.85, 15.89], [0.97, 8.07, 16.45], [3.07, 3.65, 17.02], [4.08, 10.35, 16.21], [1.0, 12.11, 17.87], [3.07, 1.08, 18.45], [3.08, 7.55, 18.32], [1.03, 3.02, 19.09], [3.07, 4.96, 19.73], [3.06, 11.41, 19.7], [1.02, 6.89, 20.37], [3.06, 2.37, 21.03], [3.06, 8.82, 20.98], [1.02, 10.74, 21.65], [3.07, 12.67, 22.3], [3.06, 6.24, 22.31], [1.02, 1.7, 22.95], [3.06, 3.66, 23.62], [3.06, 10.1, 23.62], [1.02, 5.59, 24.31], [3.07, 1.04, 24.88], [3.07, 7.48, 24.93], [1.02, 9.5, 25.58], [3.06, 11.41, 26.22], [3.06, 4.87, 26.34], [1.02, 0.45, 26.89], [5.11, 9.31, 2.43], [5.11, 2.91, 2.51], [7.15, 0.91, 3.26], [5.11, 11.9, 3.86], [5.11, 5.42, 3.85], [7.15, 9.94, 4.49], [5.11, 8.0, 5.15], [5.11, 1.54, 5.16], [7.15, 6.06, 5.82], [5.11, 10.57, 6.44], [5.11, 4.12, 6.48], [7.15, 2.17, 7.12], [5.11, 0.24, 7.75], [5.11, 6.69, 7.74], [7.15, 11.21, 8.39], [5.11, 9.26, 9.05], [5.11, 2.8, 9.08], [7.15, 7.32, 9.74], [5.11, 11.85, 10.36], [5.11, 5.42, 10.36], [7.15, 3.39, 11.02], [5.11, 1.47, 11.67], [5.11, 8.02, 11.76], [7.14, 12.41, 12.39], [5.12, 3.99, 12.69], [5.07, 10.61, 12.92], [5.11, 0.18, 14.08], [5.14, 6.73, 14.14], [5.12, 4.23, 15.22], [7.16, 6.22, 15.77], [7.15, 12.69, 15.88], [5.19, 8.08, 16.39], [7.16, 3.64, 17.02], [7.05, 10.08, 17.01], [5.15, 12.11, 17.8], [7.16, 1.09, 18.45], [7.15, 7.52, 18.41], [5.11, 3.02, 19.09], [7.15, 4.95, 19.73], [7.15, 11.39, 19.71], [5.11, 6.89, 20.37], [7.15, 2.37, 21.03], [7.15, 8.82, 21.0], [5.11, 10.75, 21.65], [7.15, 12.68, 22.3], [7.15, 6.24, 22.3], [5.11, 1.71, 22.95], [7.15, 3.66, 23.62], [7.15, 10.1, 23.62], [5.11, 5.59, 24.31], [7.15, 1.04, 24.88], [7.15, 7.48, 24.93], [5.11, 9.5, 25.58], [7.15, 11.41, 26.22], [7.15, 4.87, 26.34], [5.11, 0.45, 26.9], [1.28, 10.61, 15.57]]}, "run_times": ["search for forms and paths on the learned potential PET-MAD, 2 runs (175 atoms): 52 to 2,759 s each on 16 vCPUs (AMD EPYC).", "r²SCAN relaxations of forms, paths and saddles in the DFT code, 18 runs (175 atoms): 16 to 184 s each on one H100.", "force constants on the learned potential PET-MAD, from which DFT's optimiser starts, 15 runs (175 atoms): 59 to 563 s each on 8 vCPUs (AMD EPYC, AMD EPYC 9755, Intel Xeon).", "search for forms and paths on the learned potential PET-MAD, 14 runs (107 to 175 atoms): 3 to 405 s each on 8 vCPUs (AMD EPYC, AMD EPYC 9755, Intel Xeon).", "r²SCAN single point, with a search for lower electronic states, in the DFT code, 19 runs (175 atoms): 34 to 49 s each on one H100.", "PBEsol stresses of the perfect crystal, for its lattice, in the DFT code (4 atoms): 5 s on 16 vCPUs (AMD EPYC).", "PBEsol single point, with a search for lower electronic states, in the DFT code, 5 runs (175 atoms): 19 to 38 s each on one H100.", "RPBE stresses of the perfect crystal, for its lattice, in the DFT code (4 atoms): 5 s on 16 vCPUs (AMD EPYC).", "RPBE single point, with a search for lower electronic states, in the DFT code, 5 runs (175 atoms): 20 to 33 s each on one H100.", "r²SCAN single point, with a search for lower electronic states, in the DFT code (176 atoms): 498 s on 16 vCPUs (Intel Xeon).", "PBEsol single point, with a search for lower electronic states, in the DFT code (176 atoms): 22 s on one H200.", "RPBE single point, with a search for lower electronic states, in the DFT code (176 atoms): 19 s on one H200.", "r²SCAN relaxations of forms, paths and saddles in the DFT code, 5 runs (107 atoms): 31 to 471 s each on 8 vCPUs (AMD EPYC 9755).", "r²SCAN single point, with a search for lower electronic states, in the DFT code, 6 runs (107 to 108 atoms): 281 to 429 s each on 8 vCPUs (AMD EPYC 9755, Intel Xeon).", "PBEsol single point, with a search for lower electronic states, in the DFT code, 3 runs (107 to 108 atoms): 85 to 102 s each on 8 vCPUs (AMD EPYC, AMD EPYC 9755).", "RPBE single point, with a search for lower electronic states, in the DFT code, 3 runs (107 to 108 atoms): 86 to 98 s each on 8 vCPUs (AMD EPYC, AMD EPYC 9755)."]}